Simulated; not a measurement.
{"formula": "Zr2Pt3", "space_group": "Cmcm", "property": "plasma frequency and Fermi velocity", "method": {"name": "r²SCAN", "program": "The DFT code and BoltzTraP2 26.3.1", "known_error": "In our tests on 28 metals, its plasma frequencies missed the measured ones by 13% in the median and were mostly too high, most of all in the magnets Fe and FeSn, at 1.7 and 2.6 times the measured."}, "notes": ["The sums over the Fermi surface are at 300 K, without spin–orbit coupling. The plasma frequency is Drude's, unscreened. All electrons are taken to have one mean free path λ, which isn't calculated. Correlations that make electrons heavier are left out."], "caution": "Some of these results are doubtful; see the notes after them.", "values": {"plasma_frequency_eV": 3.49, "rms_fermi_velocity_1e5_m_per_s": 4.07, "resistivity_times_mean_free_path_1e-16_ohm_m2": 18.0, "lowest_plasma_frequency_eV": 3.33, "highest_plasma_frequency_eV": 3.67, "resistivity_times_mean_free_path_along_best_axis_1e-16_ohm_m2": 16.3, "resistivity_times_mean_free_path_along_worst_axis_1e-16_ohm_m2": 19.5}, "structure": {"cell": {"a": 14.725, "b": 4.973, "c": 4.91}, "sites": [["Zr", "8g", 0.1107, 0.2376, 0.25], ["Pt", "4c", 0, 0.7059, 0.25], ["Pt", "8g", 0.1953, 0.7318, 0.25]], "relaxed_in": "r²SCAN", "starting_structure": "a guess, made by putting other elements into a structure that a learned potential had relaxed, and scaling its cell"}, "ground_state": {"method": "r²SCAN", "program": "dft", "energy_above_hull_meV_per_atom": 38, "magnetic_order": "none"}, "notes_on_the_results": {"notes": ["The plasma frequency is 3.67 eV along c, 3.47 along a and 3.33 along b, with a root mean square of 3.49. On their own k-mesh, these sums have 0.51 states per eV and atom at the Fermi level.", "The resistivity times λ is 16.3 × 10⁻¹⁶ Ω m² along c, 18.5 along a and 19.5 along b, with a harmonic mean of 18.0.", "A check of the slopes at some points suggests that the interpolation makes the plasma frequency about 4% too low."]}, "run_times": {"this_property": ["r²SCAN single point with band energies, 23 runs (10 atoms, 240 k-points): from 9 s (bands at 84 k-points) to 35 s (bands at 1,099 k-points) on 16 vCPUs (AMD EPYC), summing to 8.8 min.", "BoltzTraP2, band interpolation and Boltzmann transport, 4 runs (10 atoms, 6 bands): from 4 s (84 irreducible k-points) to 13 s (1,330 irreducible k-points) on 4 vCPUs (AMD EPYC), summing to 26 s.", "BoltzTraP2, band interpolation and Boltzmann transport, 2 runs (10 atoms, 6 bands): 86 s (3,546 irreducible k-points) and 8.4 min (9,892 irreducible k-points) on 32 vCPUs (AMD EPYC).", "Together these used 7.6 vCPU-hours."]}}